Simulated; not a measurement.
{"formula": "Sc3P2Se", "space_group": "P6_3/mmc", "property": "Bader charges", "method": {"name": "r²SCAN, with Bader's analysis of the density", "program": "our DFT code", "known_error": "In our tests on over 100 crystals, our DFT code's and VASP's mean charges of an element differed by 0.01 e in the median, and by about 0.3 e at most, in perchlorates, where our DFT code's match a calculation with all the electrons."}, "notes": ["A Bader charge is not an oxidation state: in a salt it's usually smaller, and in an alloy it also counts how the atoms share the space.", "Our own script averages the atoms' charges, and gives any maximum of the density on a bond between two like atoms of a non-metal or metalloid to those atoms.", "Electrons between the atoms, as in an electride, count as an atom's unless the density has a maximum there."], "caution": "The crystal's structure or ground state is in some doubt; see the notes after the results.", "structure": {"cell": {"a": 3.781, "c": 18.774}, "sites": [["Sc", "2a", 0, 0, 0], ["Sc", "4f", "1/3", "2/3", 0.1553], ["P", "4f", "1/3", "2/3", 0.5814], ["Se", "2b", 0, 0, 0.25]], "relaxed_in": "r²SCAN", "starting_structure": "a guess, made by putting other elements into another crystal's structure, and relaxing or resizing it with learned potentials"}, "values": {"mean_charges_e": {"Sc": 1.68, "P": -1.83, "Se": -1.37}, "mean_basin_volumes_Å3": {"Sc": 10.8, "P": 27.2, "Se": 29.4}}, "ground_state": {"method": "r²SCAN", "program": "our DFT code", "energy_above_hull_meV_per_atom": 0, "magnetic_order": "none"}, "notes_on_the_results": {"notes": ["The remaining notes are on the crystal's structure and ground state.", "Learned potentials relaxed some other structures of this formula and put them higher, and DFT didn't calculate them, so one may still be lower."]}, "run_times": {"this_property": ["Our DFT code, r²SCAN single point with Bader charges (12 atoms, 507 k-points): 19 s on 4 vCPUs (AMD EPYC)."]}}